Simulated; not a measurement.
{"material": "Cmcm SnSe(010) on F-43m TiPtGe(100)", "family": "junctions of semiconductors and insulators", "design": {"substrate": "TiPtGe", "film": "SnSe Cmcm", "fit": 1}, "method": "One abrupt interface between two stoichiometric slabs in vacuum, at 0 K, with the film strained to the substrate. Each crystal was relaxed beforehand in r²SCAN+rVV10 in VASP. The learned potential PET-MAD ranked its faces and endings, and with D3 chose the arrangement, and but for a ferromagnet set the film's thinning and inner displacements and each slab's far face, which DFT holds as they are. r²SCAN+rVV10 in our DFT code (PAW, 480 eV, dipole correction) relaxed up to 6 Å on each side of the interface, and the same atoms of each slab alone, for up to three pairs of endings. The values are those of the pair with the highest work of separation less what its two cuts cost in the potential. Band edges are those of the unstrained bulk crystals in HSE06, plus any spin–orbit shift from r²SCAN in VASP, lined up by the atoms' potentials in each slab's middle, and followed to the interface along any field there.", "check_against_measurements": {"summary": "The valence offsets were compared with published measurements on 103 pairs, whatever face was measured, and the conduction offsets on 40, many of them derived from measured gaps. They were 0.91 and 0.93 eV off (root mean square). Half of the valence offsets were within 0.38 eV, but 19 missed by over 1 eV, and the worst by 3.9 eV. Sorted afterwards, those with a face that is said to be made neutral by a partly filled plane, or with a warning of a field, did no better than predicting no change, and those with a gap of over 6 eV were about 1.2 eV off. The work and the dipole are unchecked. About a fifth of the library was added after this comparison: most of its magnets, ordered alloys and semimetals, every crystal of over 24 atoms, and those with Pr, Nd or a noble gas.", "properties": {"valence offset": {"bar": "missed, with a mean error in a change of 0.92 eV, against a bar of 0.35 and 1.76 for predicting no change", "least_change_taken_as_resolved": "0.95 eV"}, "conduction offset": {"bar": "missed, with a mean error in a change of 0.70 eV, against a bar of 0.35 and 1.42 for predicting no change", "least_change_taken_as_resolved": "0.95 eV"}}}, "known_limit": "Our DFT code often warns that a k-mesh, which is shifted off Γ, lacks the crystal's symmetry. For 107 bulk crystals with that warning, the HSE06 gaps were within 0.1 eV of VASP's. Its effect on the slabs is untested.", "warnings": ["Nothing tests whether the two crystals would react, or whether this interface could be grown. Other faces, endings or oxygen contents can give very different values."], "caution": "Some of these results are doubtful; see the notes after them.", "substrate": {"formula": "TiPtGe", "space_group": "F-43m", "lattice_lengths_A": [5.937, 5.937, 5.937], "face": "(100)", "cells_in_the_ending": 2, "outer_planes_before_relaxing": "Pt, Ti₂Ge₂ at 1.5 Å, Pt₂ at 3.0 Å", "hse06_gap_eV": 1.5, "spin_orbit_coupling_included": true, "bare_ionisation_energy_eV": 4.88, "bare_electron_affinity_eV": 3.38}, "film": {"formula": "SnSe", "space_group": "Cmcm", "lattice_lengths_A": [4.255, 11.738, 4.228], "face": "(010)", "cells_in_the_ending": 1, "outer_planes_before_relaxing": "SnSe, SnSe at 2.8 Å", "hse06_gap_eV": 0.49, "spin_orbit_coupling_included": true, "bare_ionisation_energy_eV": 4.39, "bare_electron_affinity_eV": 3.91}, "fit": "2 cells of SnSe(010) on 2 of TiPtGe(100), with [10-1] along [001], in 35.2 Å² and 80 atoms; the film is strained by −0.7% and −1.3% in the plane and +0.6% along its normal", "values": {"valence_offset_eV": -0.04, "conduction_offset_eV": -1.05, "work_of_separation_J_per_m2": 1.38, "shortest_distance_across_A": 2.68, "interface_dipole_eV": -0.53, "alignment": "between types I and II, as the two valence edges are nearly level"}, "standard_errors": {}, "definitions": {"valence_offset_eV": "The film's valence edge less the substrate's.", "conduction_offset_eV": "The film's conduction edge less the substrate's.", "work_of_separation_J_per_m2": "The energy to part the interface into two relaxed slabs, with the film still strained.", "shortest_distance_across_A": "The shortest distance between an atom of the substrate and one of the film.", "interface_dipole_eV": "How far joining raises the film's levels against the substrate's, from where a common vacuum level puts them."}, "search": ["the learned potential PET-MAD, with D3's dispersion, relaxed 32 placings, and has a work of separation of 1.43 J/m² for this one", "TiPtGe(100) is made neutral by a partly filled outer plane, and ends, before relaxing and in 2 cells of its face, in Pt, Ti₂Ge₂ at 1.5 Å, Pt₂ at 3.0 Å", "SnSe ends, before relaxing and in one cell of its face, in SnSe, SnSe at 2.8 Å"], "other_endings": [], "bonding": "shortest distance across 2.68 Å (Se–Ti, the film's atom first); contacts within 1.17 times their covalent radii and 0.7 Å of both atoms' shortest: Se–Ti 5.7 per nm² at 2.68–2.69 Å, Se–Pt 5.7 per nm² at 2.72–2.73 Å, Sn–Pt 5.7 per nm² at 2.79–2.90 Å", "structure": {"cell_A": [[4.198, 4.198, 0.0], [-4.198, 4.198, 0.0], [0.0, 0.0, 60.48]], "symbols": "Pt Ti Ge Ti Ge Pt Pt Ti Ge Ti Ge Pt Pt Ti Ge Ti Ge Pt Pt Ti Ge Ti Ge Pt Pt Ti Ge Ti Ge Pt Pt Ti Ge Ti Ge Pt Pt Ti Ge Ti Ge Pt Pt Ti Ge Ti Ge Pt Sn Se Se Sn Sn Se Se Sn Sn Se Se Sn Sn Se Se Sn Sn Se Se Sn Sn Se Se Sn Sn Se Se Sn Sn Se Se Sn", "substrate_atoms": 48, "positions_from_the_learned_potential_A": [[-0.01, 6.29, 7.14], [1.9, 2.1, 8.23], [-0.0, 4.06, 8.14], [-1.91, 2.1, 8.24], [-0.0, 0.12, 8.14], [-2.1, 4.2, 9.71], [2.1, 4.19, 9.7], [-0.0, 0.01, 11.15], [2.1, 6.29, 11.18], [0.0, 4.19, 11.15], [-2.1, 6.29, 11.18], [0.0, 6.3, 12.64], [0.0, 2.1, 12.64], [-2.1, 6.3, 14.12], [0.0, 4.2, 14.12], [-2.1, 2.1, 14.12], [0.0, 0.0, 14.12], [-2.1, 4.2, 15.61], [2.1, 4.2, 15.61], [-4.2, 4.2, 17.09], [-2.1, 2.1, 17.09], [0.0, 4.2, 17.09], [-2.1, 6.3, 17.09], [-0.0, 6.3, 18.57], [-0.0, 2.1, 18.57], [2.1, 2.1, 20.06], [0.0, 4.2, 20.06], [-2.1, 2.1, 20.06], [0.0, 0.0, 20.06], [-2.1, 4.2, 21.54], [2.1, 4.2, 21.54], [-4.2, 4.2, 23.03], [-2.1, 2.1, 23.03], [0.0, 4.2, 23.03], [-2.1, 6.3, 23.03], [0.0, 6.3, 24.51], [0.0, 2.1, 24.51], [2.1, 2.1, 25.98], [0.0, 4.2, 25.98], [-2.09, 2.1, 25.98], [0.0, 8.39, 25.98], [-2.1, 4.19, 27.45], [2.1, 4.21, 27.46], [0.0, 8.15, 29.04], [2.05, 6.3, 28.88], [0.0, 4.45, 29.04], [-2.01, 6.3, 28.84], [0.05, 2.1, 30.16], [-2.65, 4.37, 53.34], [-0.38, 2.31, 53.06], [-2.49, 4.4, 50.63], [-0.61, 2.28, 50.35], [-0.25, 4.6, 47.41], [-2.35, 2.5, 47.13], [-0.25, 4.6, 44.69], [-2.35, 2.5, 44.41], [-2.35, 4.6, 41.5], [-0.25, 2.5, 41.23], [-2.35, 4.6, 38.78], [-0.25, 2.5, 38.51], [-0.27, 3.89, 35.69], [1.83, 2.26, 34.95], [-0.13, 4.35, 31.65], [1.9, 6.32, 31.89], [1.54, 4.37, 53.34], [-0.38, 6.51, 53.06], [1.71, 4.4, 50.63], [-0.61, 6.48, 50.35], [-0.25, 0.4, 47.41], [1.85, 2.5, 47.13], [-0.25, 0.4, 44.69], [1.85, 2.5, 44.41], [1.84, 4.6, 41.5], [-0.25, 6.7, 41.23], [1.85, 4.6, 38.78], [-0.25, 6.7, 38.51], [-0.22, 8.08, 35.69], [1.86, 6.47, 34.99], [-0.14, 8.25, 31.65], [2.09, 2.12, 32.03]], "relaxed_positions_A": [[-0.01, 6.29, 7.14], [1.9, 2.1, 8.23], [-0.0, 4.06, 8.14], [-1.91, 2.1, 8.24], [-0.0, 0.12, 8.14], [-2.1, 4.2, 9.71], [2.1, 4.19, 9.7], [-0.0, 0.01, 11.15], [2.1, 6.29, 11.18], [0.0, 4.19, 11.15], [-2.1, 6.29, 11.18], [0.0, 6.3, 12.64], [0.0, 2.1, 12.64], [-2.1, 6.3, 14.12], [0.0, 4.2, 14.12], [-2.1, 2.1, 14.12], [0.0, 0.0, 14.12], [-2.1, 4.2, 15.61], [2.1, 4.2, 15.61], [-4.2, 4.2, 17.09], [-2.1, 2.1, 17.09], [0.0, 4.2, 17.09], [-2.1, 6.3, 17.09], [0.0, 6.3, 18.57], [0.0, 2.1, 18.57], [2.1, 2.1, 20.06], [0.0, 4.2, 20.06], [-2.1, 2.1, 20.06], [0.0, 0.0, 20.06], [-2.1, 4.2, 21.54], [2.1, 4.2, 21.54], [-4.2, 4.2, 23.03], [-2.1, 2.1, 23.03], [0.0, 4.2, 23.03], [-2.1, 6.3, 23.03], [0.0, 6.3, 24.51], [0.0, 2.1, 24.51], [2.1, 2.1, 25.98], [-0.0, 4.2, 26.01], [-2.1, 2.1, 25.98], [-0.0, 8.39, 26.01], [-2.1, 4.2, 27.47], [2.09, 4.2, 27.47], [-0.01, 8.2, 29.04], [2.02, 6.3, 28.91], [-0.01, 4.41, 29.05], [-2.01, 6.3, 28.9], [0.02, 2.11, 30.19], [-2.62, 4.36, 53.22], [-0.34, 2.3, 52.94], [-2.45, 4.39, 50.51], [-0.58, 2.27, 50.23], [-0.22, 4.59, 47.29], [-2.32, 2.49, 47.01], [-0.22, 4.59, 44.57], [-2.32, 2.49, 44.29], [-2.32, 4.59, 41.38], [-0.22, 2.49, 41.11], [-2.32, 4.59, 38.66], [-0.22, 2.49, 38.39], [-0.22, 3.87, 35.59], [1.88, 2.21, 34.9], [-0.09, 4.36, 31.72], [1.92, 6.33, 31.95], [1.58, 4.36, 53.22], [-0.34, 6.5, 52.94], [1.74, 4.39, 50.51], [-0.58, 6.47, 50.23], [-0.22, 0.39, 47.29], [1.88, 2.49, 47.01], [-0.22, 0.4, 44.57], [1.88, 2.49, 44.29], [1.88, 4.59, 41.38], [-0.22, 6.69, 41.11], [1.88, 4.59, 38.66], [-0.22, 6.69, 38.39], [-0.2, 8.06, 35.57], [1.89, 6.41, 34.9], [-0.09, 8.27, 31.72], [2.12, 2.13, 32.02]], "largest_force_eV_per_A": 0.021}, "notes_on_the_results": {"warnings": ["Alone, the slab of TiPtGe has states deep in its gap, as a face that isn't fully reconstructed does. Its bare levels, the dipole and the work may therefore be far from a real surface's.", "The slab of SnSe carries a field, by which its levels are put 0.13 eV lower at the interface than in its middle. The values are less sure for that.", "The joined cell has next to no gap in r²SCAN, so the offsets depend on how the states there are filled."]}, "run_times": ["structure search with the learned potential PET-MAD and D3 (80 atoms): 102 s on 16 vCPUs (AMD EPYC).", "r²SCAN+rVV10 potentials and edges of a bulk crystal in our DFT code, 2 runs (3 to 4 atoms): 5 to 6 s each on 16 vCPUs (AMD EPYC).", "HSE06 band edges of a bulk crystal in our DFT code, 2 runs (3 to 4 atoms): 8 to 9 s each on 16 vCPUs (AMD EPYC).", "r²SCAN+rVV10 relaxation of a slab in our DFT code, 3 runs (32 to 80 atoms): 115 to 376 s each on 16 vCPUs (AMD EPYC, Intel Xeon).", "r²SCAN+rVV10 single point of a slab in our DFT code, 3 runs (32 to 80 atoms): 19 to 102 s each on 16 vCPUs (AMD EPYC)."]}